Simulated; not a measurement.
{"series": "Diffusion of Pd along grain boundaries of Au (fcc)", "what_changes": "the boundary", "about": "These values are gathered from the members' own records, and the series may have further members that aren't given here. A pair of members is compared in the methods that have both. The methods disagree on it if two put it in opposite orders, each by more than any stated margin, and it's otherwise too close to tell if one is within that margin. Signs are counted likewise. A percentage is null where the mean size is within the margin. Agreement between methods doesn't show that they're right.", "quantities": [{"quantity": "activation energy in the easiest direction, in eV", "methods_and_checks": ["r²SCAN forms and saddles in the DFT code, from a learned potential's search, with the other methods as single points on those structures, scaled to their own lattices. They're at 0 K, with one defect in a small periodic cell. Each activation energy counts from the lowest state in its own cell, so a boundary that binds the mover can have a higher one than the crystal and still carry more. H, B, C, N and O were made to travel only as interstitials. This sort missed its lab check, of activation energies in metals. Differences between guests in one metal were off by 0.41 eV, or 148% of their measured size. Differences between metals' self-diffusion were off by 0.50 eV, or 54% of their measured size. Most guests' measurements are of the triple product, which includes segregation, and were compared with the route's top over the guest in the perfect crystal. The median of three of our higher-energy boundaries stood for a polycrystal. Each was taken in its easiest direction, though a real polycrystal needs the harder ones too."], "members": [{"member": "Σ9 (221)[1-10] symmetric tilt boundary", "r²SCAN": 1.1, "PBEsol": 1.31, "RPBE": 0.97}, {"member": "Σ7 (321)[-111] symmetric tilt boundary", "r²SCAN": 0.94, "PBEsol": 1.06, "RPBE": 0.82}, {"member": "Σ5 (310)[001] symmetric tilt boundary", "note": "For Pd as an interstitial, or on a site beside an interstitial Au atom, at the boundary: in this narrow cell it can travel through its periodic image, by a closed row of displaced atoms or by leaving a part of itself behind, which is no lone defect's route. Such forms, and the hops whose proposed paths do so, were set aside. For Pd as an interstitial, or on a site beside an interstitial Au atom, at the boundary: at its highest point in either direction the two sides have sheared by 0.5 Å, which one defect couldn't do to a wide boundary, so that barrier may depend on the cell's width.", "r²SCAN": 0.95, "PBEsol": 1.16, "RPBE": 0.78}], "agreement": {"margin": 0.05, "all methods": {"on_each_member's_sign": {"agree": 3, "disagree": 0}, "on_each_pair's_order": {"agree": 2, "disagree": 0, "too_close_to_tell": 1}}, "PBEsol against r²SCAN": {"on_each_member's_sign": {"agree": 3, "disagree": 0}, "on_each_pair's_order": {"agree": 2, "disagree": 0, "too_close_to_tell": 1}, "mean_difference": 0.18, "mean_absolute_difference_as_percent_of_the_mean_size": 18.1, "mean_absolute_difference_in_changes_between_members_as_percent_of_their_mean_size": 56.2}, "RPBE against r²SCAN": {"on_each_member's_sign": {"agree": 3, "disagree": 0}, "on_each_pair's_order": {"agree": 2, "disagree": 0, "too_close_to_tell": 1}, "mean_difference": -0.14, "mean_absolute_difference_as_percent_of_the_mean_size": 14.0, "mean_absolute_difference_in_changes_between_members_as_percent_of_their_mean_size": 31.2}}}, {"quantity": "segregation energy of the lowest state, in eV (negative where it's bound)", "methods_and_checks": ["r²SCAN forms and saddles in the DFT code, from a learned potential's search, with the other methods as single points on those structures, scaled to their own lattices. They're at 0 K, with one defect in a small periodic cell. Each activation energy counts from the lowest state in its own cell, so a boundary that binds the mover can have a higher one than the crystal and still carry more. H, B, C, N and O were made to travel only as interstitials. This sort missed its lab check, of activation energies in metals. Differences between guests in one metal were off by 0.41 eV, or 148% of their measured size. Differences between metals' self-diffusion were off by 0.50 eV, or 54% of their measured size. Most guests' measurements are of the triple product, which includes segregation, and were compared with the route's top over the guest in the perfect crystal. The median of three of our higher-energy boundaries stood for a polycrystal. Each was taken in its easiest direction, though a real polycrystal needs the harder ones too."], "members": [{"member": "Σ9 (221)[1-10] symmetric tilt boundary", "r²SCAN": 0.04, "PBEsol": 0.03, "RPBE": 0.03}, {"member": "Σ7 (321)[-111] symmetric tilt boundary", "r²SCAN": 0.05, "PBEsol": 0.03, "RPBE": 0.04}, {"member": "Σ5 (310)[001] symmetric tilt boundary", "note": "For Pd as an interstitial, or on a site beside an interstitial Au atom, at the boundary: in this narrow cell it can travel through its periodic image, by a closed row of displaced atoms or by leaving a part of itself behind, which is no lone defect's route. Such forms, and the hops whose proposed paths do so, were set aside. For Pd as an interstitial, or on a site beside an interstitial Au atom, at the boundary: at its highest point in either direction the two sides have sheared by 0.5 Å, which one defect couldn't do to a wide boundary, so that barrier may depend on the cell's width.", "r²SCAN": 0.04, "PBEsol": 0.03, "RPBE": 0.03}], "agreement": {"margin": 0.05, "all methods": {"on_each_member's_sign": {"agree": 0, "disagree": 0, "too_close_to_tell": 3}, "on_each_pair's_order": {"agree": 0, "disagree": 0, "too_close_to_tell": 3}}, "PBEsol against r²SCAN": {"on_each_member's_sign": {"agree": 0, "disagree": 0, "too_close_to_tell": 3}, "on_each_pair's_order": {"agree": 0, "disagree": 0, "too_close_to_tell": 3}, "mean_difference": -0.0133, "mean_absolute_difference_as_percent_of_the_mean_size": null, "mean_absolute_difference_in_changes_between_members_as_percent_of_their_mean_size": null}, "RPBE against r²SCAN": {"on_each_member's_sign": {"agree": 0, "disagree": 0, "too_close_to_tell": 3}, "on_each_pair's_order": {"agree": 0, "disagree": 0, "too_close_to_tell": 3}, "mean_difference": -0.01, "mean_absolute_difference_as_percent_of_the_mean_size": null, "mean_absolute_difference_in_changes_between_members_as_percent_of_their_mean_size": null}}}, {"quantity": "activation energy in the easiest direction less the perfect crystal's, in eV", "methods_and_checks": ["r²SCAN forms and saddles in the DFT code, from a learned potential's search, with the other methods as single points on those structures, scaled to their own lattices. They're at 0 K, with one defect in a small periodic cell. Each activation energy counts from the lowest state in its own cell, so a boundary that binds the mover can have a higher one than the crystal and still carry more. H, B, C, N and O were made to travel only as interstitials. This sort missed its lab check, of activation energies in metals. Differences between guests in one metal were off by 0.41 eV, or 148% of their measured size. Differences between metals' self-diffusion were off by 0.50 eV, or 54% of their measured size. Most guests' measurements are of the triple product, which includes segregation, and were compared with the route's top over the guest in the perfect crystal. The median of three of our higher-energy boundaries stood for a polycrystal. Each was taken in its easiest direction, though a real polycrystal needs the harder ones too."], "members": [{"member": "Σ9 (221)[1-10] symmetric tilt boundary", "r²SCAN": -0.29, "PBEsol": -0.45, "RPBE": -0.21}, {"member": "Σ7 (321)[-111] symmetric tilt boundary", "r²SCAN": -0.44, "PBEsol": -0.7, "RPBE": -0.36}, {"member": "Σ5 (310)[001] symmetric tilt boundary", "note": "For Pd as an interstitial, or on a site beside an interstitial Au atom, at the boundary: in this narrow cell it can travel through its periodic image, by a closed row of displaced atoms or by leaving a part of itself behind, which is no lone defect's route. Such forms, and the hops whose proposed paths do so, were set aside. For Pd as an interstitial, or on a site beside an interstitial Au atom, at the boundary: at its highest point in either direction the two sides have sheared by 0.5 Å, which one defect couldn't do to a wide boundary, so that barrier may depend on the cell's width.", "r²SCAN": -0.44, "PBEsol": -0.59, "RPBE": -0.4}], "agreement": {"margin": 0.05, "all methods": {"on_each_member's_sign": {"agree": 3, "disagree": 0}, "on_each_pair's_order": {"agree": 2, "disagree": 0, "too_close_to_tell": 1}}, "PBEsol against r²SCAN": {"on_each_member's_sign": {"agree": 3, "disagree": 0}, "on_each_pair's_order": {"agree": 2, "disagree": 0, "too_close_to_tell": 1}, "mean_difference": -0.19, "mean_absolute_difference_as_percent_of_the_mean_size": 48.7, "mean_absolute_difference_in_changes_between_members_as_percent_of_their_mean_size": 73.3}, "RPBE against r²SCAN": {"on_each_member's_sign": {"agree": 3, "disagree": 0}, "on_each_pair's_order": {"agree": 2, "disagree": 0, "too_close_to_tell": 1}, "mean_difference": 0.0667, "mean_absolute_difference_as_percent_of_the_mean_size": 17.1, "mean_absolute_difference_in_changes_between_members_as_percent_of_their_mean_size": 26.7}}}, {"quantity": "activation energy of that mover's dilute flux in the easiest direction less the perfect crystal's, in eV (with the segregation energy counted)", "methods_and_checks": ["r²SCAN forms and saddles in the DFT code, from a learned potential's search, with the other methods as single points on those structures, scaled to their own lattices. They're at 0 K, with one defect in a small periodic cell. Each activation energy counts from the lowest state in its own cell, so a boundary that binds the mover can have a higher one than the crystal and still carry more. H, B, C, N and O were made to travel only as interstitials. This sort missed its lab check, of activation energies in metals. Differences between guests in one metal were off by 0.41 eV, or 148% of their measured size. Differences between metals' self-diffusion were off by 0.50 eV, or 54% of their measured size. Most guests' measurements are of the triple product, which includes segregation, and were compared with the route's top over the guest in the perfect crystal. The median of three of our higher-energy boundaries stood for a polycrystal. Each was taken in its easiest direction, though a real polycrystal needs the harder ones too."], "members": [{"member": "Σ9 (221)[1-10] symmetric tilt boundary", "r²SCAN": -0.25, "PBEsol": -0.42, "RPBE": -0.18}, {"member": "Σ7 (321)[-111] symmetric tilt boundary", "r²SCAN": -0.4, "PBEsol": -0.66, "RPBE": -0.32}, {"member": "Σ5 (310)[001] symmetric tilt boundary", "note": "For Pd as an interstitial, or on a site beside an interstitial Au atom, at the boundary: in this narrow cell it can travel through its periodic image, by a closed row of displaced atoms or by leaving a part of itself behind, which is no lone defect's route. Such forms, and the hops whose proposed paths do so, were set aside. For Pd as an interstitial, or on a site beside an interstitial Au atom, at the boundary: at its highest point in either direction the two sides have sheared by 0.5 Å, which one defect couldn't do to a wide boundary, so that barrier may depend on the cell's width.", "r²SCAN": -0.39, "PBEsol": -0.57, "RPBE": -0.37}], "agreement": {"margin": 0.05, "all methods": {"on_each_member's_sign": {"agree": 3, "disagree": 0}, "on_each_pair's_order": {"agree": 2, "disagree": 0, "too_close_to_tell": 1}}, "PBEsol against r²SCAN": {"on_each_member's_sign": {"agree": 3, "disagree": 0}, "on_each_pair's_order": {"agree": 2, "disagree": 0, "too_close_to_tell": 1}, "mean_difference": -0.203, "mean_absolute_difference_as_percent_of_the_mean_size": 58.7, "mean_absolute_difference_in_changes_between_members_as_percent_of_their_mean_size": 60.0}, "RPBE against r²SCAN": {"on_each_member's_sign": {"agree": 3, "disagree": 0}, "on_each_pair's_order": {"agree": 2, "disagree": 0, "too_close_to_tell": 1}, "mean_difference": 0.0567, "mean_absolute_difference_as_percent_of_the_mean_size": 16.3, "mean_absolute_difference_in_changes_between_members_as_percent_of_their_mean_size": 40.0}}}]}